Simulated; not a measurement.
{"formula": "Pd3AgHg2", "space_group": "Cmmm", "property": "orbital make-up of the electronic states", "method": {"name": "r²SCAN, with Löwdin's projections of the states", "program": "our DFT code", "known_error": "In our tests on 61 crystals, our DFT code and VASP agreed within 0.05 eV on a centre and 1 point on a share nine times in ten, but another choice of orbitals often changes a share by 10 to 60% of itself, and typically moves a centre by 0.1 eV, or by 0.3 for an early metal's d and 0.7 for a metal's p."}, "notes": ["Our DFT code projects the states on free atoms' orbitals, made orthogonal by Löwdin's method, and our own script averages over energy, so counts and shares are approximate.", "A shell's centre is the mean energy of the middle 80% of its filled states, over all its element's atoms, and its marks are the means around their 10% and 90% points. Its count includes its share of the bonds, so a formally empty shell has one too.", "Energies are from the Fermi level, and states are counted down to −12 eV, or −17 for Hg 5d. A shell may have gaps between its marks, so its centre is a mean and needn't be a level. Weight in a distant band can pull a mark far out, and the centre too.", "Densities of states are of both spins, and are converged to about 5%, except beside narrow peaks and in dips. Those at the Fermi level are averaged over about 0.1 eV, so beside a steep edge they take in its tail.", "These states are calculated without spin–orbit coupling, which would split Hg 5d."], "caution": "Some of these results are doubtful; see the notes after them.", "values": {"filled_shells": {"Pd 4d": {"electrons_per_atom": 9.6, "centre_eV": -2.32, "lower_mark_eV": -4.5, "upper_mark_eV": -1.2}, "Ag 4d": {"electrons_per_atom": 9.9, "centre_eV": -4.37, "lower_mark_eV": -5.3, "upper_mark_eV": -2.4}, "Hg 5d": {"electrons_per_atom": 9.9, "centre_eV": -7.55, "lower_mark_eV": -8.0, "upper_mark_eV": -5.9}}, "states_at_the_fermi_level_per_eV_per_atom": 0.23, "mean_states_per_eV_per_atom_in_ranges_from_the_fermi_level": {"−1.5 to 0 eV": 0.85, "−0.3 to 0 eV": 0.24, "0 to 0.3 eV": 0.23, "0 to 1.5 eV": 0.28}, "shares_at_the_fermi_level_percent": {"Pd 4d": 33, "Ag 4d": 3, "Hg 5d": 2, "the rest": 61}, "states_at_the_fermi_level_per_eV_per_atom_of_its_element": {"Pd 4d": 0.15, "Ag 4d": 0.044, "Hg 5d": 0.017}}, "structure": {"cell": {"a": 4.286, "b": 12.924, "c": 3.683}, "sites": [["Pd", "2a", 0, 0, 0], ["Pd", "4i", 0, 0.3312, 0], ["Ag", "2c", 0.5, 0, 0.5], ["Hg", "4j", 0, 0.1614, 0.5]], "relaxed_in": "r²SCAN", "starting_structure": "a guess, made by putting other elements into another crystal's structure, and relaxing or resizing it with learned potentials"}, "ground_state": {"method": "r²SCAN", "program": "our DFT code", "energy_above_hull_meV_per_atom": 0, "magnetic_order": "none"}, "notes_on_the_results": {"notes": ["Within 1.5 eV of the Fermi level the density of states, per eV and atom and averaged over about 0.1 eV, is highest (2.57) at −1.40 eV. Within 1.5 eV of the Fermi level it is lowest (0.22) at +0.25 eV.", "The rest of the states lies in shells that aren't named, such as most elements' outer s, or in no orbital, as between the atoms. At the Fermi level it is so large that the named shells are a poor description. Most metals' empty p shells aren't projected on, so their neighbours' counts and shares take in part of that weight.", "The remaining notes are on the crystal's structure and ground state.", "Learned potentials relaxed some other structures of this formula and put them higher, and DFT didn't calculate them, so one may still be lower."]}, "run_times": {"this_property": ["Our DFT code, r²SCAN single point with density of states (6 atoms, 810 k-points, 4,608-point k-mesh for the density of states): 41 s on 16 vCPUs (Intel Xeon)."]}}